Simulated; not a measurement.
{"material": "P-4m2 InGaSb₂(100) [zincblende (110)] on Immm LiC(112)", "family": "junctions of semiconductors and insulators", "design": {"substrate": "LiC", "film": "InGaSb2", "fit": 1}, "method": "One abrupt interface between two stoichiometric slabs in vacuum, at 0 K, with the film strained to the substrate. Indices are on the axes of each space group's standard setting. Each crystal was relaxed beforehand in r²SCAN+rVV10 in VASP. The learned potential PET-MAD ranked its faces and endings, and with D3 chose the arrangement, and but for magnetic metals and some other magnets set the film's thinning and inner displacements and each slab's far face, which DFT holds as they are. r²SCAN+rVV10 in our DFT code (PAW, 480 eV, dipole correction) relaxed up to 6 Å on each side of the interface, and the same atoms of each slab alone, for up to three pairs of endings. The values are those of the pair with the highest work of separation less the cost of its two cuts, which is the potential's less what the bare slabs gain in DFT. Band edges are those of the unstrained bulk crystals in HSE06, plus any spin–orbit shift, lined up by the atoms' potentials in each slab's middle, and followed to the interface along any field there. The spin–orbit shifts of InGaSb₂ are HSE06's own, on that build. They're how far the whole zone's edges move, against the mean potential, when the coupling is turned on.", "check_against_measurements": {"summary": "The valence offsets were compared with published measurements on 103 pairs, whatever face was measured, and the conduction offsets on 40, many of them derived from measured gaps. They were 0.91 and 0.93 eV off (root mean square). Half of the valence offsets were within 0.38 eV, but 19 missed by over 1 eV, and the worst by 3.9 eV. Sorted afterwards, those with a face that is said to be made neutral by a partly filled plane, or with a warning of a field, did no better than predicting no change, and those with a gap of over 6 eV were about 1.2 eV off. The work and the dipole are unchecked. About a fifth of the library was added after this comparison: most of its magnets, ordered alloys and semimetals, every crystal of over 24 atoms, and those with Pr, Nd or a noble gas.", "properties": {"valence offset": {"bar": "missed, with a mean error in a change of 0.92 eV, against a bar of 0.35 and 1.76 for predicting no change", "least_change_taken_as_resolved": "0.95 eV"}, "conduction offset": {"bar": "missed, with a mean error in a change of 0.70 eV, against a bar of 0.35 and 1.42 for predicting no change", "least_change_taken_as_resolved": "0.95 eV"}}}, "known_limit": "Our DFT code often warns that a k-mesh, which is shifted off Γ, lacks the crystal's symmetry. For 107 bulk crystals with that warning, the HSE06 gaps were within 0.1 eV of VASP's. Its effect on the slabs is untested.", "warnings": ["Under this face, InGaSb₂'s ordered cell has planes with unlike shares of In and Ga, where a random alloy's are alike. So its bare levels and the values belong to this ordering and ending, and needn't be the alloy's.", "InGaSb₂ is a small ordered cell, which stands for a crystal whose mixed atoms are usually disordered. Its gap and band edges may differ from a random one's by a few tenths of an eV.", "Nothing tests how far the two crystals would react in time, or whether this interface could be grown. Other faces, endings or oxygen contents can give very different values."], "caution": "Some of these results are doubtful; see the notes after them.", "substrate": {"formula": "LiC", "space_group": "Immm", "lattice_lengths_A": [3.582, 4.812, 5.329], "face": "(112)", "cells_in_the_ending": 1, "outer_planes_before_relaxing": "Li₂C, C at 0.5 Å, Li₂C at 2.1 Å, C at 2.5 Å", "on_the_relaxed_bare_face": "each element's outermost atom lies at a depth of 0.0 Å for C and 0.1 Å for Li", "hse06_gap_eV": 4.64, "r2scan_rvv10_gap_without_spin_orbit_coupling_eV": 3.68, "spin_orbit_coupling_included": false, "bare_ionisation_energy_eV": 6.95, "bare_electron_affinity_eV": 2.3}, "film": {"formula": "InGaSb2", "space_group": "P-4m2", "lattice_lengths_A": [4.445, 4.445, 6.388], "face": "(100)", "cells_in_the_ending": 1, "outer_planes_before_relaxing": "GaSb, InSb at 2.2 Å", "on_the_relaxed_bare_face": "each element's outermost atom lies at a depth of 0.0 Å for Sb, 0.9 Å for Ga and 2.4 Å for In", "note": "The lattice lengths are the unstrained crystal's, and the bare levels the strained film's.", "hse06_gap_eV": 0.08, "r2scan_rvv10_gap_without_spin_orbit_coupling_eV": 0.06, "spin_orbit_coupling_included": true, "bare_ionisation_energy_eV": 4.6, "bare_electron_affinity_eV": 4.52}, "fit": "4 cells of InGaSb₂(100) on 5 of LiC(112), with [011] along [1-31], in 117.5 Å² and 280 atoms; the film is strained by +2.0% and +1.4% in the plane and −1.1% along its normal", "values": {"valence_offset_eV": 3.73, "conduction_offset_eV": -0.83, "work_of_separation_J_per_m2": 0.43, "shortest_distance_across_A": 2.01, "interface_dipole_eV": 1.39, "alignment": "straddling (type I), with the lower conduction edge in InGaSb₂ and the higher valence edge in InGaSb₂"}, "standard_errors": {}, "definitions": {"valence_offset_eV": "The film's valence edge less the substrate's.", "conduction_offset_eV": "The film's conduction edge less the substrate's.", "work_of_separation_J_per_m2": "The energy to part the interface into two relaxed slabs, with the film still strained.", "shortest_distance_across_A": "The shortest distance between an atom of the substrate and one of the film.", "interface_dipole_eV": "How far joining raises the film's levels against the substrate's, from where a common vacuum level puts them."}, "search": ["the learned potential PET-MAD, with D3's dispersion, relaxed 32 placings of 2 pairs of endings, and has a work of separation of 0.49 J/m² for this one", "LiC ends, before relaxing and in one cell of its face, in Li₂C, C at 0.5 Å, Li₂C at 2.1 Å, C at 2.5 Å", "InGaSb₂ ends, before relaxing and in one cell of its face, in GaSb, InSb at 2.2 Å", "InGaSb₂'s indices are on its ordered cell's axes, and its (100) is the (110) face of its parent zincblende"], "other_endings": ["in the same DFT with InGaSb₂ ending in InSb, GaSb at 2.2 Å, which ranks 0.02 J/m² behind: valence offset +3.80 eV, conduction offset −0.76 eV, dipole +1.33 eV and work of separation 0.41 J/m², with a bare ionisation energy of 4.47 eV for InGaSb₂ and Sb–C nearest across (its joined cell's furthest atom, of C, moved 1.02 Å)"], "bonding": "shortest distance across 2.01 Å (Ga–C, the film's atom first); contacts within 1.17 times their covalent radii and 0.7 Å of both atoms' shortest: Ga–C 2.6 per nm² at 2.01–2.08 Å, Sb–C 0.9 per nm² at 2.13 Å, Sb–Li 4.3 per nm² at 2.66–3.06 Å, Ga–Li 1.7 per nm² at 2.73–2.83 Å", "structure": {"cell_A": [[5.299, 5.859, 0.0], [-9.462, 11.718, 0.0], [0.0, 0.0, 53.76]], "symbols": "C Li Li C C Li Li C C Li Li C C Li Li C C Li Li C C Li Li C C Li Li C C Li Li C C Li Li C C Li Li C C Li Li C C Li Li C C Li Li C C Li Li C C Li Li C C Li Li C C Li Li C C Li Li C C Li Li C C Li Li C C Li Li C C Li Li C C Li Li C C Li Li C C Li Li C C Li Li C C Li Li C C Li Li C C Li Li C C Li Li C C Li Li C C Li Li C C Li Li C C Li Li C C Li Li C C Li Li C C Li Li C C Li Li C C Li Li C C Li Li C C Li Li C C Li Li C C Li Li C C Li Li C C Li Li C C Li Li C C Li Li C C Li Li C C Li Li C C Li Li C In Sb Ga Sb In Sb Ga Sb In Sb Ga Sb In Sb Ga Sb In Sb Ga Sb In Sb Ga Sb In Sb Ga Sb In Sb Ga Sb In Sb Ga Sb In Sb Ga Sb In Sb Ga Sb In Sb Ga Sb In Sb Ga Sb In Sb Ga Sb In Sb Ga Sb In Sb Ga Sb In Sb Ga Sb In Sb Ga Sb In Sb Ga Sb In Sb Ga Sb", "substrate_atoms": 200, "positions_from_the_learned_potential_A": [[-6.76, 9.04, 6.74], [-3.36, 14.0, 6.88], [-8.04, 10.79, 7.01], [-5.97, 9.93, 7.11], [-3.84, 12.37, 8.49], [-5.78, 11.33, 8.77], [-6.51, 8.41, 8.87], [-3.15, 13.21, 9.1], [-6.29, 9.83, 10.54], [-2.9, 14.64, 10.75], [-3.61, 11.73, 10.82], [-4.24, 16.56, 11.03], [-3.39, 13.15, 12.48], [-5.3, 12.11, 12.7], [-6.02, 9.2, 12.78], [-2.64, 14.02, 12.99], [-5.8, 10.61, 14.44], [-7.71, 9.57, 14.65], [-3.14, 12.52, 14.73], [-9.06, 11.48, 14.95], [-2.91, 13.93, 16.39], [-4.83, 12.89, 16.6], [-4.26, 15.84, 16.69], [-2.16, 14.79, 16.9], [-4.04, 17.25, 18.34], [-7.24, 10.35, 18.56], [-2.66, 13.3, 18.64], [-4.58, 12.25, 18.85], [-2.46, 14.72, 20.33], [-4.38, 13.68, 20.49], [-3.75, 16.65, 20.57], [-7.02, 9.72, 20.83], [-4.93, 12.2, 22.3], [-6.83, 11.07, 22.48], [-2.19, 14.06, 22.51], [-4.18, 13.04, 22.85], [-7.31, 9.57, 24.33], [-3.9, 14.26, 24.58], [-8.85, 11.11, 24.26], [-7.0, 8.98, 25.38], [1.26, 9.04, 6.74], [-0.63, 8.14, 6.88], [-0.02, 10.79, 7.01], [-3.25, 4.07, 7.11], [-1.12, 6.51, 8.49], [-3.06, 5.47, 8.77], [1.51, 8.41, 8.87], [-0.42, 7.35, 9.1], [1.74, 9.83, 10.54], [-0.18, 8.78, 10.75], [-0.88, 5.87, 10.82], [-1.51, 10.7, 11.03], [-0.66, 7.3, 12.48], [-2.58, 6.25, 12.7], [2.0, 9.2, 12.78], [0.09, 8.16, 12.99], [-3.08, 4.75, 14.44], [0.31, 9.57, 14.65], [-0.41, 6.66, 14.73], [-1.04, 11.48, 14.95], [-0.19, 8.07, 16.39], [-2.1, 7.03, 16.6], [-1.54, 9.98, 16.69], [0.56, 8.94, 16.9], [-1.32, 11.39, 18.34], [0.78, 10.35, 18.56], [0.06, 7.44, 18.64], [-1.85, 6.4, 18.85], [0.27, 8.83, 20.3], [-1.64, 7.81, 20.49], [-1.07, 10.73, 20.52], [1.07, 9.7, 20.7], [-2.14, 6.31, 22.35], [-4.1, 5.25, 22.32], [0.53, 8.27, 22.46], [-1.41, 7.17, 22.89], [0.75, 9.81, 23.96], [-1.35, 8.77, 24.35], [-0.76, 11.52, 24.36], [0.44, 9.77, 25.16], [-2.75, 9.04, 6.74], [-4.64, 8.14, 6.88], [-4.03, 10.79, 7.01], [-1.96, 9.93, 7.11], [-5.13, 6.51, 8.49], [-1.77, 11.33, 8.77], [-2.5, 8.41, 8.87], [-4.43, 7.35, 9.1], [-2.27, 9.83, 10.54], [-4.19, 8.78, 10.75], [0.4, 11.73, 10.82], [-5.53, 10.7, 11.03], [-4.67, 7.3, 12.48], [-1.29, 12.11, 12.7], [-2.01, 9.2, 12.78], [-3.92, 8.16, 12.99], [-1.79, 10.61, 14.44], [-3.7, 9.57, 14.65], [-4.42, 6.66, 14.73], [-5.05, 11.48, 14.95], [-4.2, 8.07, 16.39], [-0.82, 12.89, 16.6], [-5.55, 9.98, 16.69], [-3.45, 8.94, 16.9], [-5.33, 11.39, 18.34], [-3.23, 10.35, 18.56], [-3.95, 7.44, 18.64], [-0.57, 12.25, 18.85], [-3.76, 8.84, 20.3], [-5.66, 7.81, 20.47], [-5.1, 10.76, 20.57], [-2.99, 9.71, 20.75], [-0.86, 12.19, 22.16], [-2.76, 11.16, 22.33], [-3.5, 8.2, 22.47], [-5.41, 7.13, 22.76], [-3.38, 9.62, 24.08], [-5.08, 8.48, 24.34], [-4.5, 11.39, 24.3], [-2.55, 10.51, 24.38], [-5.48, 14.9, 6.74], [-7.37, 14.0, 6.88], [2.7, 4.93, 7.01], [-4.68, 15.79, 7.11], [-7.85, 12.37, 8.49], [-4.5, 17.19, 8.77], [-5.23, 14.27, 8.87], [-7.16, 13.21, 9.1], [-5.0, 15.69, 10.54], [2.55, 2.92, 10.75], [-7.62, 11.73, 10.82], [1.21, 4.84, 11.03], [-7.4, 13.15, 12.48], [0.15, 0.39, 12.7], [-4.73, 15.06, 12.78], [-6.65, 14.02, 12.99], [-4.51, 16.47, 14.44], [3.03, 3.71, 14.65], [-7.15, 12.52, 14.73], [1.69, 5.62, 14.95], [-6.93, 13.93, 16.39], [0.62, 1.17, 16.6], [1.19, 4.12, 16.69], [-6.18, 14.79, 16.9], [1.41, 5.53, 18.34], [3.51, 4.49, 18.56], [-6.68, 13.3, 18.64], [-8.59, 12.25, 18.85], [-6.46, 14.73, 20.35], [1.09, 1.96, 20.51], [1.68, 4.95, 20.61], [-5.7, 15.62, 20.79], [-8.8, 12.28, 22.43], [3.96, 5.36, 22.35], [-6.13, 14.16, 22.53], [-8.14, 13.12, 23.09], [-5.62, 15.85, 24.19], [1.54, 3.04, 24.51], [2.37, 5.94, 24.59], [-5.79, 15.6, 25.4], [-0.03, 3.18, 6.74], [3.38, 8.14, 6.88], [-1.31, 4.93, 7.01], [0.77, 4.07, 7.11], [2.89, 6.51, 8.49], [0.95, 5.47, 8.77], [0.22, 2.55, 8.87], [3.59, 7.35, 9.1], [0.45, 3.98, 10.54], [-1.46, 2.92, 10.75], [3.13, 5.87, 10.82], [-2.8, 4.84, 11.03], [3.35, 7.3, 12.48], [1.44, 6.25, 12.7], [0.72, 3.34, 12.78], [-1.2, 2.3, 12.99], [0.94, 4.75, 14.44], [-0.98, 3.71, 14.65], [3.6, 6.66, 14.73], [-2.32, 5.62, 14.95], [-1.48, 2.21, 16.39], [1.91, 7.03, 16.6], [-2.82, 4.12, 16.69], [-0.73, 3.08, 16.9], [-2.6, 5.53, 18.34], [-0.5, 4.49, 18.56], [-1.23, 1.58, 18.64], [2.16, 6.4, 18.85], [-0.95, 3.02, 20.36], [2.41, 7.84, 20.5], [-2.32, 4.91, 20.57], [-0.24, 3.89, 20.91], [1.93, 6.41, 22.38], [-0.03, 5.36, 22.51], [-0.68, 2.5, 22.66], [2.68, 7.29, 22.87], [-0.4, 4.18, 24.56], [2.73, 8.89, 24.37], [-1.98, 5.87, 24.64], [0.2, 4.83, 25.45], [-4.0, 15.93, 46.27], [-8.41, 12.6, 47.02], [-7.13, 12.89, 44.69], [3.26, 3.7, 44.64], [-4.43, 15.82, 42.45], [-8.59, 12.54, 42.44], [-7.09, 12.89, 40.24], [3.31, 3.71, 40.25], [-4.43, 15.82, 38.05], [-8.59, 12.54, 38.04], [-7.09, 12.89, 35.85], [3.31, 3.71, 35.85], [-4.43, 15.82, 33.65], [-8.59, 12.54, 33.65], [-7.01, 12.86, 31.54], [3.28, 3.7, 31.43], [-4.27, 15.75, 29.38], [-8.7, 12.55, 29.49], [-6.78, 12.79, 27.81], [3.07, 3.71, 27.41], [-2.96, 11.54, 46.27], [-2.07, 14.07, 47.02], [-6.09, 8.49, 44.69], [-5.16, 11.03, 44.64], [-3.39, 11.42, 42.45], [-2.25, 14.01, 42.44], [-6.05, 8.49, 40.24], [-5.11, 11.03, 40.25], [-3.39, 11.42, 38.05], [-2.25, 14.01, 38.04], [-6.05, 8.49, 35.85], [-5.11, 11.03, 35.85], [-3.39, 11.42, 33.65], [-2.25, 14.01, 33.65], [-5.99, 8.51, 31.49], [-5.03, 11.04, 31.41], [-3.27, 11.45, 29.2], [-2.09, 14.01, 29.24], [-5.9, 8.71, 27.09], [-4.94, 11.26, 26.96], [-1.92, 7.14, 46.27], [-1.03, 9.67, 47.02], [0.25, 9.96, 44.69], [-4.12, 6.63, 44.64], [-2.35, 7.03, 42.45], [-1.21, 9.61, 42.44], [0.29, 9.96, 40.24], [-4.07, 6.64, 40.25], [-2.35, 7.03, 38.05], [-1.21, 9.61, 38.04], [0.29, 9.96, 35.85], [-4.07, 6.64, 35.85], [-2.35, 7.03, 33.65], [-1.21, 9.61, 33.65], [0.26, 9.98, 31.41], [-4.05, 6.65, 31.42], [-2.48, 7.15, 29.12], [-1.1, 9.63, 29.12], [0.69, 10.0, 27.12], [-3.91, 6.78, 26.75], [-0.88, 2.75, 46.27], [0.02, 5.28, 47.02], [1.29, 5.56, 44.69], [2.22, 8.1, 44.64], [-1.31, 2.63, 42.45], [-0.16, 5.22, 42.44], [1.33, 5.56, 40.24], [2.27, 8.1, 40.25], [-1.31, 2.63, 38.05], [-0.16, 5.22, 38.04], [1.33, 5.56, 35.85], [2.27, 8.1, 35.85], [-1.31, 2.63, 33.65], [-0.16, 5.22, 33.65], [1.26, 5.56, 31.42], [2.2, 8.08, 31.49], [-1.47, 2.55, 29.25], [-0.41, 5.18, 29.32], [1.0, 5.59, 27.17], [2.41, 7.85, 26.94]], "relaxed_positions_A": [[-6.76, 9.04, 6.74], [-3.36, 14.0, 6.88], [-8.04, 10.79, 7.01], [-5.97, 9.93, 7.11], [-3.84, 12.37, 8.49], [-5.78, 11.33, 8.77], [-6.51, 8.41, 8.87], [-3.15, 13.21, 9.1], [-6.29, 9.83, 10.54], [-2.9, 14.64, 10.75], [-3.61, 11.73, 10.82], [-4.24, 16.56, 11.03], [-3.39, 13.15, 12.48], [-5.3, 12.11, 12.7], [-6.02, 9.2, 12.78], [-2.64, 14.02, 12.99], [-5.8, 10.61, 14.44], [-7.71, 9.57, 14.65], [-3.14, 12.52, 14.73], [-9.06, 11.48, 14.95], [-2.91, 13.93, 16.39], [-4.83, 12.89, 16.6], [-4.26, 15.84, 16.69], [-2.16, 14.79, 16.9], [-4.04, 17.25, 18.34], [-7.24, 10.35, 18.56], [-2.66, 13.3, 18.64], [-4.58, 12.25, 18.85], [-2.46, 14.7, 20.31], [-4.37, 13.66, 20.53], [-3.75, 16.65, 20.62], [-7.0, 9.71, 20.8], [-4.91, 12.17, 22.32], [-6.85, 11.03, 22.55], [-2.19, 14.05, 22.58], [-4.18, 13.03, 22.86], [-7.24, 9.58, 24.26], [-3.9, 14.32, 24.63], [-8.67, 11.35, 24.59], [-6.96, 9.03, 25.35], [1.26, 9.04, 6.74], [-0.63, 8.14, 6.88], [-0.02, 10.79, 7.01], [-3.25, 4.07, 7.11], [-1.12, 6.51, 8.49], [-3.06, 5.47, 8.77], [1.51, 8.41, 8.87], [-0.42, 7.35, 9.1], [1.74, 9.83, 10.54], [-0.18, 8.78, 10.75], [-0.88, 5.87, 10.82], [-1.51, 10.7, 11.03], [-0.66, 7.3, 12.48], [-2.58, 6.25, 12.7], [2.0, 9.2, 12.78], [0.09, 8.16, 12.99], [-3.08, 4.75, 14.44], [0.31, 9.57, 14.65], [-0.41, 6.66, 14.73], [-1.04, 11.48, 14.95], [-0.19, 8.07, 16.39], [-2.1, 7.03, 16.6], [-1.54, 9.98, 16.69], [0.56, 8.94, 16.9], [-1.32, 11.39, 18.34], [0.78, 10.35, 18.56], [0.06, 7.44, 18.64], [-1.85, 6.4, 18.85], [0.28, 8.82, 20.3], [-1.63, 7.79, 20.52], [-1.07, 10.74, 20.55], [1.07, 9.7, 20.7], [-2.13, 6.29, 22.32], [-4.1, 5.23, 22.36], [0.55, 8.25, 22.51], [-1.39, 7.13, 22.87], [0.82, 9.78, 23.97], [-1.32, 8.69, 24.42], [-0.72, 11.51, 24.47], [0.48, 9.72, 25.17], [-2.75, 9.04, 6.74], [-4.64, 8.14, 6.88], [-4.03, 10.79, 7.01], [-1.96, 9.93, 7.11], [-5.13, 6.51, 8.49], [-1.77, 11.33, 8.77], [-2.5, 8.41, 8.87], [-4.43, 7.35, 9.1], [-2.27, 9.83, 10.54], [-4.19, 8.78, 10.75], [0.4, 11.73, 10.82], [-5.53, 10.7, 11.03], [-4.67, 7.3, 12.48], [-1.29, 12.11, 12.7], [-2.01, 9.2, 12.78], [-3.92, 8.16, 12.99], [-1.79, 10.61, 14.44], [-3.7, 9.57, 14.65], [-4.42, 6.66, 14.73], [-5.05, 11.48, 14.95], [-4.2, 8.07, 16.39], [-0.82, 12.89, 16.6], [-5.55, 9.98, 16.69], [-3.45, 8.94, 16.9], [-5.33, 11.39, 18.34], [-3.23, 10.35, 18.56], [-3.95, 7.44, 18.64], [-0.57, 12.25, 18.85], [-3.74, 8.83, 20.28], [-5.65, 7.8, 20.5], [-5.11, 10.76, 20.63], [-2.98, 9.71, 20.73], [-0.85, 12.17, 22.16], [-2.76, 11.14, 22.36], [-3.5, 8.17, 22.47], [-5.39, 7.1, 22.76], [-3.29, 9.58, 24.02], [-4.99, 8.42, 24.42], [-4.46, 11.35, 24.42], [-2.49, 10.46, 24.38], [-5.48, 14.9, 6.74], [-7.37, 14.0, 6.88], [2.7, 4.93, 7.01], [-4.68, 15.79, 7.11], [-7.85, 12.37, 8.49], [-4.5, 17.19, 8.77], [-5.23, 14.27, 8.87], [-7.16, 13.21, 9.1], [-5.0, 15.69, 10.54], [2.55, 2.92, 10.75], [-7.62, 11.73, 10.82], [1.21, 4.84, 11.03], [-7.4, 13.15, 12.48], [0.15, 0.39, 12.7], [-4.73, 15.06, 12.78], [-6.65, 14.02, 12.99], [-4.51, 16.47, 14.44], [3.03, 3.71, 14.65], [-7.15, 12.52, 14.73], [1.69, 5.62, 14.95], [-6.93, 13.93, 16.39], [0.62, 1.17, 16.6], [1.19, 4.12, 16.69], [-6.18, 14.79, 16.9], [1.41, 5.53, 18.34], [3.51, 4.49, 18.56], [-6.68, 13.3, 18.64], [-8.59, 12.25, 18.85], [-6.45, 14.73, 20.33], [1.11, 1.94, 20.57], [1.68, 4.94, 20.65], [-5.69, 15.61, 20.78], [-8.79, 12.24, 22.37], [4.03, 5.32, 22.41], [-6.17, 14.21, 22.66], [-8.13, 13.12, 22.97], [-5.56, 15.87, 24.15], [1.35, 2.66, 24.82], [2.36, 5.81, 24.63], [-5.79, 15.64, 25.35], [-0.03, 3.18, 6.74], [3.38, 8.14, 6.88], [-1.31, 4.93, 7.01], [0.77, 4.07, 7.11], [2.89, 6.51, 8.49], [0.95, 5.47, 8.77], [0.22, 2.55, 8.87], [3.59, 7.35, 9.1], [0.45, 3.98, 10.54], [-1.46, 2.92, 10.75], [3.13, 5.87, 10.82], [-2.8, 4.84, 11.03], [3.35, 7.3, 12.48], [1.44, 6.25, 12.7], [0.72, 3.34, 12.78], [-1.2, 2.3, 12.99], [0.94, 4.75, 14.44], [-0.98, 3.71, 14.65], [3.6, 6.66, 14.73], [-2.32, 5.62, 14.95], [-1.48, 2.21, 16.39], [1.91, 7.03, 16.6], [-2.82, 4.12, 16.69], [-0.73, 3.08, 16.9], [-2.6, 5.53, 18.34], [-0.5, 4.49, 18.56], [-1.23, 1.58, 18.64], [2.16, 6.4, 18.85], [-0.95, 3.02, 20.34], [2.43, 7.82, 20.53], [-2.33, 4.9, 20.6], [-0.23, 3.88, 20.89], [1.95, 6.38, 22.37], [-0.01, 5.31, 22.58], [-0.66, 2.52, 22.71], [2.71, 7.26, 22.86], [-0.39, 4.14, 24.51], [2.74, 8.8, 24.44], [-2.01, 5.79, 24.69], [0.2, 4.76, 25.43], [-4.05, 15.93, 46.21], [-8.46, 12.6, 46.96], [-7.18, 12.88, 44.63], [3.2, 3.7, 44.58], [-4.48, 15.81, 42.39], [-8.64, 12.54, 42.38], [-7.14, 12.88, 40.18], [3.26, 3.7, 40.19], [-4.48, 15.81, 37.99], [-8.64, 12.54, 37.98], [-7.14, 12.88, 35.79], [3.26, 3.7, 35.79], [-4.48, 15.81, 33.59], [-8.64, 12.54, 33.59], [-7.08, 12.85, 31.44], [3.24, 3.69, 31.38], [-4.37, 15.85, 29.29], [-8.59, 12.56, 29.3], [-7.51, 12.63, 26.84], [3.02, 3.5, 27.34], [-3.01, 11.53, 46.21], [-2.12, 14.06, 46.96], [-6.14, 8.49, 44.63], [-5.22, 11.02, 44.58], [-3.44, 11.42, 42.39], [-2.3, 14.0, 42.38], [-6.1, 8.49, 40.18], [-5.17, 11.03, 40.19], [-3.44, 11.42, 37.99], [-2.3, 14.0, 37.98], [-6.1, 8.49, 35.79], [-5.17, 11.03, 35.79], [-3.44, 11.42, 33.59], [-2.3, 14.0, 33.59], [-6.06, 8.53, 31.42], [-5.08, 11.04, 31.36], [-3.38, 11.47, 29.13], [-2.2, 14.03, 29.2], [-5.94, 8.78, 27.12], [-5.13, 11.34, 26.99], [-1.97, 7.14, 46.21], [-1.08, 9.67, 46.96], [0.2, 9.95, 44.63], [-4.18, 6.63, 44.58], [-2.4, 7.02, 42.39], [-1.26, 9.61, 42.38], [0.24, 9.95, 40.18], [-4.13, 6.63, 40.19], [-2.4, 7.02, 37.99], [-1.26, 9.61, 37.98], [0.24, 9.95, 35.79], [-4.13, 6.63, 35.79], [-2.4, 7.02, 33.59], [-1.26, 9.61, 33.59], [0.22, 9.97, 31.36], [-4.11, 6.66, 31.36], [-2.47, 7.13, 29.1], [-1.19, 9.65, 29.1], [0.67, 9.94, 27.16], [-3.96, 6.75, 26.73], [-0.93, 2.74, 46.21], [-0.04, 5.28, 46.96], [1.24, 5.56, 44.63], [2.16, 8.09, 44.58], [-1.36, 2.63, 42.39], [-0.22, 5.21, 42.38], [1.28, 5.56, 40.18], [2.21, 8.1, 40.19], [-1.36, 2.63, 37.99], [-0.22, 5.21, 37.98], [1.28, 5.56, 35.79], [2.21, 8.1, 35.79], [-1.36, 2.63, 33.59], [-0.22, 5.21, 33.59], [1.23, 5.53, 31.37], [2.15, 8.07, 31.43], [-1.41, 2.43, 29.26], [-0.45, 5.12, 29.29], [1.07, 5.44, 27.19], [2.38, 7.79, 26.95]], "largest_force_eV_per_A": 0.05}, "notes_on_the_results": {"warnings": ["Spin–orbit coupling may close or invert InGaSb₂'s gap, so its edges may be out by a few tenths of an eV.", "The joined cell has rearranged, moving an atom of C in LiC by 1.7 Å, and another search could end elsewhere.", "The comparison with measurements had no search of the whole zone, and took every spin–orbit shift from r²SCAN, so it doesn't test how the edges of InGaSb₂ are found here."]}, "run_times": ["structure search with the learned potential PET-MAD and D3 (280 atoms): 803 s on 16 vCPUs (Intel Xeon).", "r²SCAN+rVV10 potentials and edges of a bulk crystal in our DFT code, 2 runs (4 atoms): 4 to 5 s each on 16 vCPUs (AMD EPYC).", "HSE06 band edges of a bulk crystal in our DFT code, 2 runs (4 atoms): 4 to 6 s each on 16 vCPUs (AMD EPYC).", "r²SCAN+rVV10 relaxation of a slab in our DFT code, 5 runs (80 to 280 atoms): 105 to 839 s each on 16 vCPUs (AMD EPYC, Intel Xeon).", "r²SCAN+rVV10 single point of a slab in our DFT code, 5 runs (80 to 280 atoms): 68 to 830 s each on 16 vCPUs (AMD EPYC, Intel Xeon).", "HSE06 band edges of LiC, at listed points and over the zone, in our DFT code (4 atoms): 10 s on 16 vCPUs (AMD EPYC).", "HSE06 band edges of InGaSb₂, at listed points and over the zone, in our DFT code (4 atoms): 8 s on 16 vCPUs (AMD EPYC).", "HSE06 band edges of InGaSb₂ over the zone, without and with spin–orbit coupling, each started from r²SCAN, in our DFT code (4 atoms): 70 s on 16 vCPUs (Intel Xeon)."]}